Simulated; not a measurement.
{"formula": "Fr2NaAs", "space_group": "P6_3/mmc", "property": "band gap", "method": {"name": "HSE06, without phonons or spin–orbit coupling, but for the values that name the coupling", "program": "dft", "known_error": "In our tests on 27 semiconductors to which it gave under 1 eV, HSE06 missed the measured gap by 0.2 eV on average."}, "notes": ["The change that spin–orbit coupling makes to the gap is from HSE06 made self-consistent with it.", "In our tests on 16 gaps under 4 eV, HSE06 with the coupling was 0.2 eV narrower than measured on average, and it can be 1 eV narrower in an ionic crystal.", "The remaining notes are on the crystal's structure and ground state.", "Nearly all the compounds of Fr from which the hull is built are copies of like elements' compounds, so a missing competing phase is likelier than usual.", "The ground state's two gaps alone don't show whether spin–orbit coupling has inverted the bands."], "caution": "Some of these results are doubtful; see the notes after them.", "values": {"band_gap_eV": 0.35, "gap_type": "indirect", "valence_top_at": "H", "conduction_bottom_at": "Γ", "least_direct_gap_eV": 0.45, "least_direct_gap_at": "Γ", "band_gap_with_spin_orbit_eV": 0.24, "least_direct_gap_with_spin_orbit_eV": 0.35}, "structure": {"cell": {"a": 5.291, "c": 14.299}, "sites": [["Fr", "4f", "1/3", "2/3", 0.601], ["Na", "2b", 0, 0, 0.25], ["As", "2c", "1/3", "2/3", 0.25]], "relaxed_in": "r²SCAN+rVV10", "starting_structure": "a guess, made by putting other elements into another crystal's structure, with its cell estimated from like compounds, by learned potentials and a fit to DFT's volumes"}, "ground_state": {"method": "r²SCAN+rVV10", "program": "dft", "energy_above_hull_meV_per_atom": 3, "band_gap_eV": 0.15, "band_gap_with_spin_orbit_eV": 0.07, "magnetic_order": "none"}, "notes_on_the_results": {"notes": ["In so narrow a gap the coupling may have inverted the bands, which this calculation doesn't check."]}, "run_times": {"this_property": ["HSE06 single point with band energies, 4 runs (8 atoms): from 26 s (32 k-points, bands at 2 k-points) to 41 s (50 k-points, bands at 3 k-points) on 32 vCPUs (Intel Xeon), summing to 2.1 min.", "HSE06+SOC single point with band energies, 3 runs (8 atoms, 32 k-points): from 2.6 h (bands at 1 k-point) to 5.7 h (bands at 3 k-points) on 16 vCPUs (Intel Xeon), summing to 12 h.", "Together these used 188 vCPU-hours."]}}